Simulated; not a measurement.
{"property": "local vibrational modes of a defect", "host": "α-quartz SiO₂", "formula": "SiO2", "defect": "B on a site of Si paired with an interstitial Cu", "symbol": "B_Si–Cu_i", "charge": "+1", "space_group_of_the_host": "P3_221", "series": ["Local modes of B on a site of Si paired with another defect, in α-quartz SiO₂", "Local modes of B_Si–Cu_i in α-quartz SiO₂, by charge", "Local modes of B_Si–Cu_i(+1) across hosts"], "method": "Every value is calculated by DFT, and not measured, in the plane-wave PAW program VASP 6.6.1, and is in the meta-GGA r²SCAN unless it's under another method's name. The cell has 72 sites, on the lattice of r²SCAN in our DFT code, with one mean-value k-point, a cutoff of 500 eV and the PAW files B_GW, Cu_GW, O_GW_new and Si. Its charge has a uniform background, and its forces no correction for that. Each run began with a rough one in PBEsol, from neutral atoms, whose mismatch in charge can set off a BRMIX warning there. The form and spin that it starts from were the lowest at this charge in HSE06, in a search of many sites, shapes and spins in our DFT code, on an earlier build, in which this charge is stable for some Fermi levels. That leaves out states whose carrier spreads into the host's bands. Such a search misses a lower form in about 4% of cases. r²SCAN relaxed that start, and moved the light atom (B#1) by ±0.02 Å along three axes. The other force constants began as the perfect supercell's in r²SCAN, with guessed springs for new bonds. Those that a local mode needs were then calculated, by further moves along it, until at least 95% of it lay along calculated moves. That analysis is by our own code. To compare methods, the screened hybrid HSE06 and the GGAs PBEsol and RPBE were each set to relax the defect in that cell, and to move it there along the highest of those modes, up to three (only the highest of a degenerate set), allowing for a small change in their shape. All keep that one lattice. Each method's own would change its values. There is no dispersion term, spin–orbit coupling, temperature or zero-point expansion of the lattice.", "lab_check": "For modes of heavier atoms, r²SCAN passed a check against 45 measured lines in semiconductors, with none in an oxide. It found no mode for one. Its harmonic values of the rest were 2.0% off on average and 9% at worst, and its changes between defects in one host were 8% off, with the right sign in 269 of the 270 that were over 3%. HSE06 was about 2% off, and PBEsol and RPBE 3 to 4% too low. Over both H and heavier atoms, 45 isotope shifts were 4.6% off. Most of the measured lines were read in abstracts, reviews and tables, and no mode in a gap of the host's bands was among them.", "known_error": "In 95 defects in oxides, nitrides and other crystals with wide gaps, a cell of about twice this size changed local modes by 0.5% on average and 2.6% at most, but for one that relaxed otherwise. A 2×2×2 k-mesh changed those of about 120 defects by 0.2% on average and 3% at most. Harder PAW files at 950 eV changed 115 defects' modes by 0.5% on average and 7% at most. Moving every atom changed three defects' by at most 0.2%. A mode near a band's edge can count as local in one cell and not in another, and one can be missed if it's weakly localised, above all in a gap, or if it lies mostly on a displaced neighbour. Under 1,000 cm⁻¹ HSE06's values, which come from its forces, are now and then rough. ", "definitions": "A local mode here lies outside the perfect crystal's phonon bands (over 1% above their top, or in a gap and 2.5% clear of them), and has at least 30% of its kinetic energy on the light atoms and their neighbours. The defect's other atoms may have modes of their own, which are given apart, and only where they were calculated and lie over 2% above the bands. The point group is that of the atoms within about 3 Å of the defect, to 0.05 Å. Modes that it makes degenerate are given as one, at their mean, since the cell's shape and its k-points can split them, and can lower the point group too. Wavenumbers are harmonic unless they're called anharmonic, and are for each element's commonest isotope. Whether a mode shows in infrared absorption or Raman scattering isn't calculated. A light atom's force constants and own wavenumbers are with every other atom held, along its three principal axes, and aren't lines of a spectrum. Its quartiles are those of the wavenumbers among which its kinetic energy along that axis is shared once all atoms move. Inside the host's bands these are rough, since they rest mostly on the perfect crystal's force constants, and are no sharp lines. A small v is a vacancy.", "notes": ["In the run with a net spin of 3 μB the energy stopped changing before the density was self-consistent, so that energy is rough."], "structure_in_r²SCAN": {"shape": "One B lies on a 4-fold site of Si, with 4 O at 1.39 to 1.59 Å and 1 Cu at 2.54 Å. One Cu lies between the sites, with 4 O at 1.86 to 2.32 Å and 1 B at 2.54 Å. Those two atoms are 2.54 Å apart.", "point_group": "C1", "atoms_Å": {"B#1": "0.000 0.000 0.000", "O#2": "0.761 0.496 -1.055", "O#3": "0.684 -0.576 1.088", "O#4": "-1.159 -0.901 -0.474", "O#5": "-0.938 1.151 0.578", "Cu#6": "-2.409 0.041 0.804", "Si#7": "1.201 1.912 -1.666", "Si#8": "1.162 -1.942 1.772", "Si#9": "-1.252 -2.073 -1.634", "Si#10": "-1.145 2.276 1.756"}, "largest_force_left_eV/Å": 0.01}, "electrons_in_r²SCAN": {"net_spin_μB": 1, "moments_in_the_atoms'_spheres_μB": {"O#4": 0.08, "O#5": 0.11, "Cu#6": 0.65}, "least_gap_within_one_spin_at_the_k_point_eV": 1.37, "energies_of_other_net_spins_above_it_unrelaxed_eV": {"3 μB": 6.22}}, "top_of_the_host's_phonon_bands_in_r²SCAN": "1226 cm⁻¹, from the force constants of a perfect cell of 144 sites. Those lack the long-range field of the longest longitudinal optical waves, which may lie higher, or in a gap. Without that field a gap among the optical bands can also close, and a mode in it then isn't listed.", "local_modes": [{"r²SCAN_wavenumber_cm⁻¹": 1267, "degeneracy": 1, "lies": "3% above the host's phonon bands, but so near them that the longest longitudinal optical waves, which the cell lacks, may reach it", "shares_of_its_kinetic_energy": {"B#1": 0.38, "O#2": 0.23, "O#3": 0.07}, "moves_for_a_longest_of_1": {"B#1": "-0.20 -0.47 0.86", "O#2": "0.31 0.37 -0.43", "O#3": "-0.15 0.22 -0.25", "Si#9": "-0.03 0.00 0.04"}, "changes_of_bonds_with_those_moves": {"B#1–O#2": 1.56, "B#1–O#3": -1.12, "B#1–O#4": -0.15, "B#1–Cu#6": -0.46}, "direction_of_B#1's_move": "31° from the c axis", "isotopes_in_r²SCAN": [{"change": "¹⁰B in place of ¹¹B at B#1", "wavenumber_cm⁻¹": 1293, "shift_cm⁻¹": 25.8}, {"change": "¹⁸O in place of ¹⁶O at O#2", "wavenumber_cm⁻¹": 1255, "shift_cm⁻¹": -12.1}], "by_method_cm⁻¹": {"r²SCAN": 1267, "HSE06": 1287, "PBEsol": 1238, "RPBE": 1224}, "methods'_range_as_%_of_their_mean": 5.0}, {"r²SCAN_wavenumber_cm⁻¹": 958, "degeneracy": 1, "lies": "in the gap between the host's phonon bands, from 861 to 1062 cm⁻¹", "motion": "It's mostly a motion of other atoms, with under a tenth of its kinetic energy on B#1.", "shares_of_its_kinetic_energy": {"O#4": 0.23, "O#5": 0.12, "O#2": 0.12, "Si#7": 0.09, "Si#9": 0.07, "Si#10": 0.06, "B#1": 0.06}, "moves_for_a_longest_of_1": {"B#1": "-0.33 -0.03 0.53", "O#2": "-0.12 -0.67 0.23", "O#3": "0.12 -0.01 -0.11", "O#4": "-0.02 -0.70 -0.71", "O#5": "-0.02 0.61 0.39", "Si#7": "0.14 0.42 -0.19", "Si#8": "-0.01 0.05 -0.02", "Si#9": "0.01 0.27 0.30", "Si#10": "0.18 -0.15 -0.32"}, "changes_of_bonds_with_those_moves": {"B#1–O#2": 0.11, "B#1–O#3": -0.29, "B#1–O#4": 0.54, "B#1–O#5": 0.24, "B#1–Cu#6": -0.49}, "isotopes_in_r²SCAN": [{"change": "¹⁰B in place of ¹¹B at B#1", "wavenumber_cm⁻¹": 962, "shift_cm⁻¹": 3.8}], "by_method_cm⁻¹": {"r²SCAN": 958, "HSE06": 975, "PBEsol": 931, "RPBE": 918}, "methods'_range_as_%_of_their_mean": 6.0}, {"r²SCAN_wavenumber_cm⁻¹": 939, "degeneracy": 1, "lies": "in the gap between the host's phonon bands, from 861 to 1062 cm⁻¹", "shares_of_its_kinetic_energy": {"B#1": 0.21, "Si#7": 0.15, "Si#8": 0.15, "O#3": 0.13, "O#2": 0.1, "O#4": 0.07, "O#5": 0.05, "Si#9": 0.02}, "moves_for_a_longest_of_1": {"B#1": "0.21 0.49 -0.85", "O#2": "0.18 0.54 -0.08", "O#3": "-0.23 0.59 -0.21", "O#4": "-0.15 -0.43 -0.18", "O#5": "0.02 0.23 0.32", "Si#7": "-0.16 -0.45 0.24", "Si#8": "0.18 -0.43 0.25", "Si#9": "0.05 0.15 0.13", "Si#10": "0.06 -0.08 -0.14"}, "changes_of_bonds_with_those_moves": {"B#1–O#2": -0.58, "B#1–O#3": 0.24, "B#1–O#4": 0.6, "B#1–O#5": 0.35, "B#1–Cu#6": 0.46}, "direction_of_B#1's_move": "32° from the c axis", "isotopes_in_r²SCAN": [{"change": "¹⁰B in place of ¹¹B at B#1", "wavenumber_cm⁻¹": 946, "shift_cm⁻¹": 7.4}], "by_method_cm⁻¹": {"r²SCAN": 939, "HSE06": 955, "PBEsol": 918, "RPBE": 903}, "methods'_range_as_%_of_their_mean": 5.6}], "light_atoms_in_r²SCAN": [{"atom": "B#1", "neighbours_Å": {"O#2": 1.392, "O#3": 1.409, "O#4": 1.542, "O#5": 1.593, "Cu#6": 2.54}, "principal_axes": [{"axis": "-0.18 -0.47 0.86", "force_constant_eV/Å²": 43.4, "own_wavenumber_cm⁻¹": 1036, "quartiles_cm⁻¹": [940, 1110, 1270]}, {"axis": "-0.98 0.01 -0.20", "force_constant_eV/Å²": 26.9, "own_wavenumber_cm⁻¹": 814, "quartiles_cm⁻¹": [640, 880, 880]}, {"axis": "-0.08 0.88 0.46", "force_constant_eV/Å²": 14.4, "own_wavenumber_cm⁻¹": 597, "quartiles_cm⁻¹": [440, 640, 680]}]}], "bonds_by_method_Å": {"mean from B#1 to O#2 and O#3": {"r²SCAN": 1.4, "HSE06": 1.399, "PBEsol": 1.407, "RPBE": 1.412}}, "host_crystal": {"primitive_cell_Å": ["4.9192 0.0000 0.0000", "-2.4596 4.2602 0.0000", "0.0000 0.0000 5.4160"], "supercell_matrices": {"72 sites": [[-1, -2, -1], [1, 2, -1], [2, 0, -1]]}}, "run_times": ["r²SCAN relaxation, force constants and local modes, in VASP, in the small cell (73 atoms): 4,711 s on 16 vCPUs (Intel Xeon).", "HSE06 relaxation and displacements, in VASP, in the small cell (73 atoms): 8,502 s on 32 vCPUs (AMD EPYC).", "PBEsol relaxation and displacements, in VASP, in the small cell (73 atoms): 758 s on 16 vCPUs (Intel Xeon).", "RPBE relaxation and displacements, in VASP, in the small cell (73 atoms): 1,664 s on 16 vCPUs (AMD EPYC).", "r²SCAN single point at another spin, in VASP, in the small cell (73 atoms): 389 s on 16 vCPUs (AMD EPYC)."]}